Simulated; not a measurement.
{"property": "how strain changes a point defect's energies", "host": "α-quartz", "formula": "SiO2", "defect": "Al on a site of Si paired with Al on a site of Si", "symbol": "Al_Si–Al_Si", "method": "Plane-wave PAW DFT, in a supercell of 144 sites with one k-point away from Γ, Gaussian smearing of 0.01 eV and no symmetry, at 0 K and without vibrations, dispersion or spin–orbit coupling. Each charge starts from its own lowest site, structure and spin, which a search of many sites, rebonded shapes and random moves had found in r²SCAN and HSE06, without strain and with an older build. At the charges 0 and +1 the start is instead a lower state that another HSE06 run had found. HSE06 relaxed the atoms to 0.005 eV/Å without strain, and to 0.01 at each strain of the series. DD-r²SCAN, r²SCAN and HSEsol each moved the atoms again, without strain. Each method has its own lattice and elastic constants, and its cutoff's middle is 510 eV in HSE06, 570 eV in DD-r²SCAN, 570 eV in r²SCAN and 570 eV in HSEsol. DD-r²SCAN is a dielectric-dependent global hybrid on r²SCAN, whose 41.7% of exact exchange is the inverse of r²SCAN's optical permittivity. G₀W₀ gives only the slope of the host's gap, on r²SCAN's orbitals and lattice and among 4×4×2 k-points, and warned that its gap or screening isn't converged. Each relaxed cell was searched for lower electronic states, with an open shell's net spin held. A strained one starts from the unstrained structure and magnetic order, so another form may come lower under strain. Dipoles come from the stress less the perfect supercell's, averaged over the defect's own symmetry. Charged formation energies have Kumagai and Oba's correction, with r²SCAN's static permittivity and its slope in the strain. Their dipoles take the band edge's own slope, in place of the program's estimated offset.", "known_error": "Against measurements, and as a share of their mean size, HSE06 missed the volumes of 12 dopants in Si, Ge, GaAs and diamond by 20% on average, the pressure shifts of 16 levels in Si, Ge, GaAs and InP by 19%, and the traceless dipoles of 6 defects in Si and diamond by 26%, with every clear sign right. Most of those levels' shifts are largely the band's own. No other host was checked, and so no oxide or nitride.", "definitions": "Strain and stress are positive in tension. The conventional cell's a lies along x and its b in the plane of x and y, and tensors are listed as xx, yy, zz, yz, xz and xy. The elastic dipole is minus the formation energy's slope in the strain, with the atoms' chemical potentials fixed. The relaxation volume is that energy's slope in the pressure, where 1 Å³ is 6.24 meV/GPa. It's the crystal's change of volume at a fixed number of sites. An atom's listed neighbours are only its nearest, and may leave out bonds that are over about a tenth longer. A charged defect's values depend on where its electrons go, and have the Fermi level tied to the valence band's top unless they name the conduction band. Where a strain splits either edge, dipoles and slopes take its mean, while the series takes the highest valence state and the lowest conduction one. Under biaxial strain the crystal is a film on the named plane with a free face, and under uniaxial stress a bar along the named direction with free sides, both by linear elasticity. Slopes are for the printed orientation under each equivalent plane or direction. The series takes at each sign the one that lowers the energy most, as if the defect could turn. Each charge is oriented and turned by itself, so the difference of two charges' printed slopes needn't be a level's. The values hold only for the printed form and its copies under the host's symmetry. Any form on an unlike site or along an unlike bond wasn't strained, though it can lie close in energy and have slopes of the other sign.", "notes": ["In this host relaxation volumes, and the slopes that follow from them, can depend on the supercell's size. In r²SCAN a larger supercell changed 5 of 14 tested states' relaxation volumes in this host by 12 to 26%.", "A charged state's volume from the pressure series' energies is rough in this host. A level that involves a strongly relaxed state can depend on the cell. ", "By the search and further runs it can also take the charge -2, at which it wasn't strained.", "All the methods share a supercell and k-point that needn't have the host's symmetry. Where an unpaired electron has nearly equal orbitals to choose from, that can pick one or turn the dipole.", "r²SCAN has no value for the charge +1, since its spin was shared out differently."], "host_crystal": {"space_group": "P3_221", "a_b_c_Å": {"HSE06": [4.982, 4.982, 5.467], "DD-r²SCAN": [4.904, 4.904, 5.392], "r²SCAN": [4.919, 4.919, 5.416], "HSEsol": [4.932, 4.932, 5.418]}, "volume_per_atom_Å3": {"HSE06": 13.06, "DD-r²SCAN": 12.48, "r²SCAN": 12.61, "HSEsol": 12.68}, "bulk_modulus_GPa": {"HSE06": 32, "DD-r²SCAN": 36, "r²SCAN": 38, "HSEsol": 31}, "elastic_constants_in_HSE06_GPa": {"C11": 87, "C12": -3, "C13": 7, "C14": 20, "C24": -20, "C33": 94, "C44": 55, "C56": 20, "C66": 45}, "band_gap_eV": {"HSE06": 7.7, "DD-r²SCAN": 10.63, "r²SCAN": 6.61, "HSEsol": 7.73}, "gap_under_pressure_meV_per_GPa": {"HSE06": 105.0, "DD-r²SCAN": 129.0, "r²SCAN": 93.1, "HSEsol": 104.0, "G₀W₀": 77.2}, "dipole_to_add_per_unit_charge_for_the_conduction_band_in_HSE06_eV": [3.5, 3.5, 3.0, 0.0, 0.0, 0.0]}, "states": [{"charge": 1, "net_spin_μB": 1, "structure_in_HSE06": {"point_group_within_0.04_Å": "1", "in_words": "One Al has 2 O at 1.65 to 1.67 Å and 2 O at 1.83 Å, and lies 0.41 Å from a site of Si, which in the perfect crystal has 4 neighbours at a mean 1.61 Å. One Al has 4 O at 1.65 to 1.90 Å, and lies 0.33 Å from a site of Si, which in the perfect crystal has 4 neighbours at a mean 1.61 Å. One O lies between the sites, with 1 O at 1.49 Å and 2 Al at 1.83 to 1.90 Å. A site of O, which in the perfect crystal has 2 neighbours at a mean 1.61 Å, is empty, with 1 Al at 1.56 Å and 1 Al at 1.88 Å from its middle. The host's other largest moves are O by 0.62 Å, O by 0.41 Å, O by 0.31 Å and O by 0.30 Å. The largest moments, in μB, are 0.43 on O and 0.40 on O.", "nearest_atoms_Å": ["Al -1.60 -0.31 0.53", "Al 1.16 0.40 -1.06", "O 0.17 0.14 0.54", "O -0.70 1.11 1.25", "O -1.92 -1.62 1.47", "O 0.52 1.70 -1.88", "O -2.42 0.28 -0.80", "O 1.35 -1.10 -1.95", "O 2.80 0.37 -0.54"]}, "Bader_charges_and_volumes_in_HSE06": "Al +2.58 e and 4.0 Å³; Al +2.59 e and 3.7 Å³; O -0.85 e and 15.5 Å³; the perfect host's O -1.68 e and 18.2 Å³; the perfect host's Si +3.35 e and 2.7 Å³", "elastic_dipole_eV": {"HSE06": [5.6, 7.6, -0.8, -8.5, 3.5, 4.3], "DD-r²SCAN": [4.3, 6.9, -1.4, -9.4, 4.3, 5.1], "HSEsol": [4.5, 6.9, -1.5, -9.5, 3.8, 4.2]}, "relaxation_volume_Å3": {"HSE06": 22.3, "DD-r²SCAN": 16.1, "HSEsol": 18.9}, "relaxation_volume_with_the_Fermi_level_at_the_conduction_band_Å3": {"HSE06": 39.1, "DD-r²SCAN": 36.8, "HSEsol": 35.5}, "slopes_of_the_formation_energy": {"meV_per_%_of_biaxial_strain": {"(0 0 1)": {"HSE06": -133, "DD-r²SCAN": -114, "HSEsol": -116}}, "meV_per_%_of_strain_under_uniaxial_stress": {"[1 0 0]": {"HSE06": -85, "DD-r²SCAN": -73, "HSEsol": -77}, "[1 1 0]": {"HSE06": -81, "DD-r²SCAN": -72, "HSEsol": -66}, "[0 1 0]": {"HSE06": -25, "DD-r²SCAN": -1, "HSEsol": -11}}}}, {"charge": 0, "net_spin_μB": 0, "structure_in_HSE06": {"point_group_within_0.1_Å": "1", "in_words": "One Al has 4 O at 1.65 to 1.83 Å, and lies 0.33 Å from a site of Si, which in the perfect crystal has 4 neighbours at a mean 1.61 Å. One Al has 3 O at 1.69 to 1.73 Å and 1 O at 1.99 Å, and lies 0.30 Å from a site of Si, which in the perfect crystal has 4 neighbours at a mean 1.61 Å. One O lies between the sites, with 1 O at 1.50 Å, 1 Si at 1.73 Å and 1 Al at 1.83 Å. A site of O, which in the perfect crystal has 2 neighbours at a mean 1.61 Å, is empty, with 1 Si at 1.77 Å and 1 Al at 1.89 Å from its middle. A site of O, which in the perfect crystal has 2 neighbours at a mean 1.61 Å, is empty, with 2 Al at 1.75 to 1.76 Å from its middle. In all, the count of empty sites is 2, and that of guests and atoms off their own sites 4. The host's other largest moves are O by 0.42 Å, O by 0.40 Å, Si by 0.30 Å and O by 0.30 Å.", "nearest_atoms_Å": ["Al 0.05 -1.40 0.00", "O 0.92 0.08 -0.63", "O -0.43 0.33 -0.03", "Al -0.81 1.40 1.61", "O -0.78 -2.37 -1.05", "O 0.90 -1.92 1.33", "O -1.42 2.80 0.89", "O 0.74 1.46 2.29", "Si 1.43 1.21 -1.84", "O -1.99 0.57 2.55", "O 1.57 2.52 -0.95", "O 0.43 -3.86 2.98"]}, "Bader_charges_and_volumes_in_HSE06": "Al +2.58 e and 4.0 Å³; Al +2.58 e and 3.6 Å³; O -0.93 e and 14.8 Å³", "elastic_dipole_eV": {"HSE06": [3.0, 11.6, 0.6, -0.8, 7.6, 2.4], "DD-r²SCAN": [3.0, 11.8, 0.1, -1.0, 9.1, 2.8], "r²SCAN": [3.0, 11.2, 0.3, -1.1, 9.1, 2.7], "HSEsol": [2.6, 11.0, -0.1, -0.8, 8.4, 2.7]}, "relaxation_volume_Å3": {"HSE06": 27.0, "DD-r²SCAN": 23.7, "r²SCAN": 22.0, "HSEsol": 25.1}, "slopes_of_the_formation_energy": {"meV_per_%_of_biaxial_strain": {"(0 0 1)": {"HSE06": -146, "DD-r²SCAN": -147, "r²SCAN": -141, "HSEsol": -136}}, "meV_per_%_of_strain_under_uniaxial_stress": {"[1 0 0]": {"HSE06": -28, "DD-r²SCAN": -16, "r²SCAN": -15, "HSEsol": -18}, "[1 1 0]": {"HSE06": -88, "DD-r²SCAN": -81, "r²SCAN": -81, "HSEsol": -78}, "[0 1 0]": {"HSE06": -93, "DD-r²SCAN": -90, "r²SCAN": -81, "HSEsol": -86}}}}, {"charge": -1, "net_spin_μB": 1, "structure_in_HSE06": {"point_group_within_0.04_Å": "1", "in_words": "One Al has 4 O at 1.70 to 1.81 Å, and lies on a site of Si, which in the perfect crystal has 4 neighbours at a mean 1.61 Å. One Al has 4 O at 1.70 to 1.82 Å, and lies 0.22 Å from a site of Si, which in the perfect crystal has 4 neighbours at a mean 1.61 Å. The largest moments, in μB, are 0.83 on O.", "nearest_atoms_Å": ["Al 1.37 0.24 -0.96", "Al -1.37 -0.18 0.96", "O -1.05 1.03 2.13", "O 0.67 1.68 -1.56", "O -1.92 -1.65 1.62", "O 2.87 0.50 -0.19", "O 1.33 -1.05 -2.08", "O -2.34 0.35 -0.34", "O 0.31 -0.46 0.35"]}, "Bader_charges_and_volumes_in_HSE06": "Al +2.59 e and 3.4 Å³; Al +2.59 e and 3.5 Å³", "elastic_dipole_eV": {"HSE06": [5.5, 3.8, 2.8, -0.8, 2.3, 1.3], "DD-r²SCAN": [5.7, 3.7, 3.0, -0.7, 2.3, 0.9], "r²SCAN": [5.7, 4.0, 2.6, -1.2, 2.6, 1.1], "HSEsol": [5.3, 3.6, 2.3, -0.9, 2.5, 1.2]}, "relaxation_volume_Å3": {"HSE06": 20.7, "DD-r²SCAN": 18.8, "r²SCAN": 17.8, "HSEsol": 19.8}, "relaxation_volume_with_the_Fermi_level_at_the_conduction_band_Å3": {"HSE06": 3.9, "DD-r²SCAN": -1.8, "r²SCAN": 2.9, "HSEsol": 3.2}, "slopes_of_the_formation_energy": {"meV_per_%_of_biaxial_strain": {"(0 0 1)": {"HSE06": -89, "DD-r²SCAN": -90, "r²SCAN": -91, "HSEsol": -86}}, "meV_per_%_of_strain_under_uniaxial_stress": {"[1 0 0]": {"HSE06": -55, "DD-r²SCAN": -53, "r²SCAN": -52, "HSEsol": -51}, "[1 1 0]": {"HSE06": -41, "DD-r²SCAN": -32, "r²SCAN": -33, "HSEsol": -34}, "[0 1 0]": {"HSE06": -32, "DD-r²SCAN": -31, "r²SCAN": -28, "HSEsol": -30}}}}], "levels": [{"transition": "(+1/0)", "above_the_valence_band_eV": {"HSE06": 0.2, "DD-r²SCAN": 1.82, "HSEsol": 0.2}, "growth_of_its_distance_from_the_valence_band_meV_per_GPa": {"HSE06": 29, "DD-r²SCAN": 47, "HSEsol": 39}, "growth_of_its_distance_from_the_conduction_band_meV_per_GPa": {"HSE06": 76, "DD-r²SCAN": 82, "HSEsol": 65}}, {"transition": "(0/-1)", "above_the_valence_band_eV": {"HSE06": 1.15, "DD-r²SCAN": 2.4, "r²SCAN": 0.06, "HSEsol": 1.31}, "growth_of_its_distance_from_the_valence_band_meV_per_GPa": {"HSE06": -39, "DD-r²SCAN": -30, "r²SCAN": -26, "HSEsol": -33}, "growth_of_its_distance_from_the_conduction_band_meV_per_GPa": {"HSE06": 144, "DD-r²SCAN": 159, "r²SCAN": 120, "HSEsol": 137}}], "agreement_of_the_methods": "Each of the defect's volumes and slopes has 3 to 4 methods. Of the 21 that aren't close to zero, they differ on the sign of 1 (the volume of the charge -1 at the conduction band), and their range is a median 18% of the largest size. They differ on the order of the charges' volumes.", "series_in_HSE06": {"hydrostatic_pressure": {"volume_change_%": [-1.5, 0.0, 1.5], "pressure_GPa": [0.52, 0.0, -0.45], "band_gap_eV": [7.754, 7.702, 7.649], "charge_+1": {"change_in_formation_energy_meV": [65, 0, -66], "the_same_at_the_conduction_band_meV": [117, 0, -119], "mean_distance_from_Al_to_its_4_nearest_O_Å": [1.743, 1.743, 1.744], "mean_distance_from_Al_to_its_3_nearest_O_Å": [1.712, 1.713, 1.714]}, "charge_0": {"change_in_formation_energy_meV": [80, 0, -80], "mean_distance_from_Al_to_its_4_nearest_O_Å": [1.735, 1.736, 1.737], "mean_distance_from_Al_to_its_3_nearest_O_Å": [1.699, 1.7, 1.701]}, "charge_-1": {"change_in_formation_energy_meV": [62, 0, -65], "mean_distance_from_Al_to_its_4_nearest_O_Å": [1.734, 1.734, 1.734]}, "(+1/0)_above_the_valence_band_eV": [0.214, 0.199, 0.184], "(0/-1)_above_the_valence_band_eV": [1.137, 1.154, 1.17]}, "biaxial_strain_on_(0 0 1)": {"strain_%": [-2.0, -1.0, 0.0, 1.0, 2.0], "stress_GPa": [-1.82, -0.88, 0.0, 0.78, 1.53], "volume_change_per_unit_strain": 1.85, "band_gap_eV": [7.834, 7.768, 7.702, 7.633, 7.55], "rise_of_the_valence_top_beyond_its_mean_slope_meV": [-1, -1, 0, 4, 21], "charge_+1": {"change_in_formation_energy_meV": [245, 127, 0, -135, -275], "the_same_at_the_conduction_band_meV": [377, 193, 0, -204, -428], "mean_distance_from_Al_to_its_4_nearest_O_Å": [1.741, 1.742, 1.743, 1.745, 1.749], "mean_distance_from_Al_to_its_3_nearest_O_Å": [1.711, 1.712, 1.713, 1.715, 1.717]}, "charge_0": {"change_in_formation_energy_meV": [281, 143, 0, -145, -289], "mean_distance_from_Al_to_its_4_nearest_O_Å": [1.733, 1.734, 1.736, 1.738, 1.74], "mean_distance_from_Al_to_its_3_nearest_O_Å": [1.698, 1.699, 1.7, 1.701, 1.702]}, "charge_-1": {"change_in_formation_energy_meV": [172, 88, 0, -94, -205], "mean_distance_from_Al_to_its_4_nearest_O_Å": [1.732, 1.734, 1.734, 1.734, 1.735]}, "(+1/0)_above_the_valence_band_eV": [0.235, 0.215, 0.199, 0.189, 0.185], "(0/-1)_above_the_valence_band_eV": [1.046, 1.099, 1.154, 1.206, 1.238]}, "uniaxial_stress_along_[1 0 0]_unless_another_is_named": {"strain_%": [-1.0, 0.0, 1.0], "stress_GPa": [-0.8, 0.0, 0.8], "volume_change_per_unit_strain": 0.89, "band_gap_eV": [7.733, 7.702, 7.657], "rise_of_the_valence_top_beyond_its_mean_slope_meV": [0, 0, 13], "charge_+1": {"direction": ["[0 1 0]", null, "[1 0 0]"], "change_in_formation_energy_meV": [24, 0, -77], "the_same_at_the_conduction_band_meV": [54, 0, -122], "mean_distance_from_Al_to_its_4_nearest_O_Å": [1.744, 1.743, 1.744], "mean_distance_from_Al_to_its_3_nearest_O_Å": [1.712, 1.713, 1.714]}, "charge_0": {"direction": ["[1 0 0]", null, "[0 1 0]"], "change_in_formation_energy_meV": [28, 0, -96], "mean_distance_from_Al_to_its_4_nearest_O_Å": [1.737, 1.736, 1.737], "mean_distance_from_Al_to_its_3_nearest_O_Å": [1.699, 1.7, 1.701]}, "charge_-1": {"direction": ["[0 1 0]", null, "[1 0 0]"], "change_in_formation_energy_meV": [33, 0, -71], "mean_distance_from_Al_to_its_4_nearest_O_Å": [1.734, 1.734, 1.734]}, "(+1/0)_above_the_valence_band_eV": [0.204, 0.199, 0.18], "(0/-1)_above_the_valence_band_eV": [1.159, 1.154, 1.18]}}, "run_times": ["HSE06 relaxation and search for lower states of the perfect supercell, in the DFT code (144 atoms): 24 s on one H200.", "HSE06 relaxation and search for lower states, in the DFT code, 3 runs (144 atoms): 27 to 37 s each on one H100.", "HSE06 relaxations and searches for lower states under strain of the perfect supercell, in the DFT code (144 atoms): 37 s on one H100.", "HSE06 relaxations and searches for lower states under strain of the perfect supercell, in the DFT code, 3 runs (144 atoms): 38 to 68 s each on one H200.", "HSE06 relaxations and searches for lower states under strain, in the DFT code, 3 runs (144 atoms): 137 to 176 s each on one H100.", "DD-r²SCAN relaxation and search for lower states of the perfect supercell, in the DFT code (144 atoms): 47 s on one H200.", "DD-r²SCAN relaxation and search for lower states, in the DFT code, 3 runs (144 atoms): 40 to 70 s each on one H100.", "r²SCAN relaxation and search for lower states of the perfect supercell, in the DFT code (144 atoms): 97 s on 8 vCPUs (AMD EPYC).", "r²SCAN relaxation and search for lower states, in the DFT code, 3 runs (144 atoms): 224 to 325 s each on 8 vCPUs (AMD EPYC 9755).", "HSEsol relaxation and search for lower states of the perfect supercell, in the DFT code (144 atoms): 46 s on one H200.", "HSEsol relaxation and search for lower states, in the DFT code, 3 runs (144 atoms): 37 to 55 s each on one H100."]}